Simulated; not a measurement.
{"material": "Fm-3m Th(100) on Fm-3m ScN(100)", "family": "metals on semiconductors and insulators", "design": {"substrate": "ScN", "film": "Th", "fit": 1}, "method": "One abrupt interface between two stoichiometric slabs in vacuum, at 0 K, with the film strained to the substrate. Indices are on the axes of each space group's standard setting. Each crystal was relaxed beforehand in r²SCAN+rVV10 in VASP. The learned potential PET-MAD ranked its faces and endings, and with D3 chose the arrangement, and but for magnetic metals and some other magnets set the film's thinning and inner displacements and each slab's far face, which DFT holds as they are. r²SCAN+rVV10 in our DFT code (PAW, 480 eV, dipole correction) relaxed up to 6 Å on each side of the interface, and the same atoms of each slab alone, for up to three pairs of endings. The values are those of the pair with the highest work of separation less the cost of its two cuts, which is the potential's less what the bare slabs gain in DFT. Band edges are those of the unstrained bulk crystals in HSE06, plus any spin–orbit shift from r²SCAN in VASP, lined up by the atoms' potentials in each slab's middle, and followed to the interface along any field there.", "check_against_measurements": {"summary": "The barriers were compared with published measurements on 249 pairs, whatever face was measured and with a pair's two barriers related by its measured gap, and were 0.45 eV off for electrons and 0.53 for holes (root mean square), with the largest misses on wide gaps. Their differences between two substrates under one metal beat predicting none, though for electrons only narrowly without the gaps of over 5 eV, but those between two metals on one substrate didn't: they were 0.44 eV off against 0.38, though 70% of those measured at 0.2 eV or more had the right sign. The works were compared with those of 62 pairs, mostly from liquid drops on ceramics or glass and then raised by 28% (the median by which the solid metals' calculated surface energies exceed their liquids' measured surface tensions), and were 0.76 J/m² too high on average, most of all on nitrides, SiC and diamond, and their differences were worse than predicting none (1.04 against 0.54 J/m²). The dipole is unchecked. Where two metals' barriers were calculated to differ by 0.65 eV or more, the measured difference was typically a third of that, so a ranking of metals is the calculation's, and may not hold in real contacts. The 25 electron barriers that were calculated at 0.6 eV or less, with 1.5 eV or more for holes, were 0.5 eV too low on average. About a fifth of the library was added after this comparison: most of its magnets, ordered alloys and semimetals, every crystal of over 24 atoms, and those with Pr, Nd or a noble gas. Eleven electron barriers with those metals, seven of them Cr's, were then 0.77 eV off, or 0.43 without Cr on BN, which was 2.2 eV too low. Three more were stopped unfinished.", "properties": {"electron barrier": {"bar": "missed, with an error in a change of substrate of 0.63 eV, against a bar of 0.40 and 1.31 for predicting no change", "least_change_taken_as_resolved": "0.65 eV"}, "hole barrier": {"bar": "missed, with an error in a change of substrate of 0.80 eV, against a bar of 0.40 and 1.71 for predicting no change", "least_change_taken_as_resolved": "0.8 eV"}}, "failed": {"a barrier's change between two metals on one substrate": "an error of 0.44 eV, against a bar of 0.40 and 0.38 for predicting no change", "work of separation": "an error in a change of 1.04 J/m², against a bar of 0.45 and 0.54 for predicting no change"}}, "known_limit": "Against measurements of liquid metals on crystals with a gap, this method's works of separation did worse than predicting no change. They are those of ideal, clean faces, and can be many times the measured ones, above all on diamond, SiC and nitrides. Our DFT code often warns that a k-mesh, which is shifted off Γ, lacks the crystal's symmetry. For 107 bulk crystals with that warning, the HSE06 gaps were within 0.1 eV of VASP's. Its effect on the slabs is untested.", "warnings": ["Nothing tests how far the two crystals would react in time, or whether this interface could be grown. Other faces, endings or oxygen contents can give very different values."], "caution": "Some of these results are doubtful; see the notes after them.", "substrate": {"formula": "ScN", "space_group": "Fm-3m", "lattice_lengths_A": [4.503, 4.503, 4.503], "face": "(100)", "cells_in_the_ending": 1, "outer_planes_before_relaxing": "ScN, ScN at 2.3 Å", "on_the_relaxed_bare_face": "each element's outermost atom lies at a depth of 0.0 Å for N and 0.0 Å for Sc", "hse06_gap_eV": 0.92, "r2scan_rvv10_gap_without_spin_orbit_coupling_eV": 0.32, "spin_orbit_coupling_included": false, "bare_ionisation_energy_eV": 4.23, "bare_electron_affinity_eV": 3.3}, "film": {"formula": "Th", "space_group": "Fm-3m", "lattice_lengths_A": [5.022, 5.022, 5.022], "face": "(100)", "cells_in_the_ending": 1, "outer_planes_before_relaxing": "Th, Th at 2.5 Å", "note": "The lattice lengths are the unstrained crystal's, and the bare levels the strained film's.", "bare_work_function_eV": 3.49}, "fit": "4 cells of Th(100) on 5 of ScN(100), with [01-1] along [01-3], in 50.7 Å² and 120 atoms; the film is strained by +0.3% and +0.3% in the plane and +0.6% along its normal", "values": {"electron_barrier_eV": -0.15, "hole_barrier_eV": 1.08, "work_of_separation_J_per_m2": 1.64, "shortest_distance_across_A": 2.53, "interface_dipole_eV": 0.34}, "standard_errors": {"electron_barrier_eV": 0.2, "hole_barrier_eV": 0.2, "interface_dipole_eV": 0.2}, "definitions": {"electron_barrier_eV": "The substrate's conduction edge less the Fermi level.", "hole_barrier_eV": "The Fermi level less the substrate's valence edge.", "work_of_separation_J_per_m2": "The energy to part the interface into two relaxed slabs, with the film still strained.", "shortest_distance_across_A": "The shortest distance between an atom of the substrate and one of the film.", "interface_dipole_eV": "How far joining raises the film's levels against the substrate's, from where a common vacuum level puts them.", "standard_errors": "Rough allowances for tied endings, a field in a slab, charge in r²SCAN's bands or a semimetal's gap on the k-mesh. They aren't statistical, and leave out the method's own error."}, "search": ["the learned potential PET-MAD, with D3's dispersion, relaxed 32 placings, and has a work of separation of 1.85 J/m² for this one", "ScN ends, before relaxing and in one cell of its face, in ScN, ScN at 2.3 Å"], "other_endings": [], "bonding": "shortest distance across 2.53 Å (Th–N, the film's atom first); contacts within 1.17 times their covalent radii and 0.7 Å of both atoms' shortest: Th–N 7.9 per nm² at 2.53–2.54 Å", "structure": {"cell_A": [[3.184, 6.369, 0.0], [-6.369, 3.184, 0.0], [0.0, 0.0, 46.08]], "symbols": "Sc N Sc N Sc N Sc N Sc N Sc N Sc N Sc N Sc N Sc N Sc N Sc N Sc N Sc N Sc N Sc N Sc N Sc N Sc N Sc N Sc N Sc N Sc N Sc N Sc N Sc N Sc N Sc N Sc N Sc N Sc N Sc N Sc N Sc N Sc N Sc N Sc N Sc N Sc N Sc N Sc N Sc N Sc N Sc N Sc N Sc N Sc N Sc N Sc N Sc N Th Th Th Th Th Th Th Th Th Th Th Th Th Th Th Th Th Th Th Th", "substrate_atoms": 100, "positions_from_the_learned_potential_A": [[-1.59, 4.78, 6.88], [-3.18, 3.18, 6.85], [-3.18, 3.18, 9.05], [-1.59, 4.78, 9.04], [-1.59, 4.78, 11.27], [-3.18, 3.18, 11.27], [-3.18, 3.18, 13.52], [-1.59, 4.78, 13.52], [-1.59, 4.78, 15.77], [-3.18, 3.18, 15.77], [-3.18, 3.18, 18.03], [-1.59, 4.78, 18.03], [-1.59, 4.78, 20.28], [-3.18, 3.18, 20.28], [-3.18, 3.18, 22.48], [-1.59, 4.77, 22.52], [-1.6, 4.77, 24.69], [-3.18, 3.18, 24.78], [-3.18, 3.19, 26.95], [-1.55, 4.75, 27.06], [-1.59, 7.96, 6.88], [-3.18, 6.37, 6.85], [-3.18, 6.37, 9.05], [-1.59, 7.96, 9.04], [-1.59, 7.96, 11.27], [-3.18, 6.37, 11.27], [-3.18, 6.37, 13.52], [-1.59, 7.96, 13.52], [-1.59, 7.96, 15.77], [-3.18, 6.37, 15.77], [-3.18, 6.37, 18.03], [-1.59, 7.96, 18.03], [-1.59, 7.96, 20.28], [-3.18, 6.37, 20.28], [-3.18, 6.37, 22.48], [-1.59, 7.96, 22.52], [-1.58, 7.97, 24.69], [-3.17, 6.36, 24.74], [-3.18, 6.39, 26.85], [-1.63, 7.98, 27.07], [-4.78, 4.78, 6.88], [-3.18, 9.55, 6.85], [-6.37, 3.18, 9.05], [-4.78, 4.78, 9.04], [-4.78, 4.78, 11.27], [0.0, 0.0, 11.27], [-6.37, 3.18, 13.52], [-4.78, 4.78, 13.52], [-4.78, 4.78, 15.77], [-6.37, 3.18, 15.77], [-6.37, 3.18, 18.03], [-4.78, 4.78, 18.03], [-4.78, 4.78, 20.28], [-6.37, 3.18, 20.28], [-0.0, 0.0, 22.48], [-4.77, 4.78, 22.52], [-4.77, 4.77, 24.69], [-6.36, 3.2, 24.74], [3.16, 6.37, 26.85], [-4.75, 4.81, 27.07], [1.59, 4.78, 6.88], [0.0, 3.18, 6.85], [0.0, 3.18, 9.05], [1.59, 4.78, 9.04], [1.59, 4.78, 11.27], [0.0, 3.18, 11.27], [0.0, 3.18, 13.52], [1.59, 4.78, 13.52], [1.59, 4.78, 15.77], [0.0, 3.18, 15.77], [0.0, 3.18, 18.03], [1.59, 4.78, 18.03], [1.59, 4.78, 20.28], [0.0, 3.18, 20.28], [-0.0, 3.18, 22.48], [1.59, 4.78, 22.51], [1.59, 4.78, 24.68], [-0.01, 3.17, 24.74], [0.03, 3.18, 26.85], [1.59, 4.78, 26.91], [-1.59, 1.59, 6.88], [0.0, 6.37, 6.85], [0.0, 6.37, 9.05], [-1.59, 1.59, 9.04], [-1.59, 1.59, 11.27], [0.0, 6.37, 11.27], [0.0, 6.37, 13.52], [-1.59, 1.59, 13.52], [-1.59, 1.59, 15.77], [0.0, 6.37, 15.77], [0.0, 6.37, 18.03], [-1.59, 1.59, 18.03], [-1.59, 1.59, 20.28], [0.0, 6.37, 20.28], [-0.0, 6.37, 22.48], [-1.59, 1.59, 22.52], [-1.6, 1.6, 24.69], [-0.01, 6.38, 24.74], [-0.0, 6.34, 26.85], [-1.61, 1.56, 27.06], [0.75, 7.19, 39.23], [-0.04, 1.61, 36.92], [0.76, 7.18, 34.59], [0.04, 1.64, 32.3], [-1.73, 1.15, 29.53], [-0.84, 4.0, 39.23], [1.55, 4.8, 36.92], [-0.83, 3.99, 34.59], [1.51, 4.9, 32.06], [-1.16, 4.62, 29.55], [-2.44, 8.78, 39.23], [-3.23, 3.2, 36.92], [-2.43, 8.77, 34.59], [-3.19, 3.1, 32.1], [-2.04, 8.09, 29.53], [-4.03, 5.59, 39.23], [-1.63, 6.39, 36.92], [-4.02, 5.59, 34.59], [-1.8, 6.34, 32.29], [-4.63, 5.21, 29.55]], "relaxed_positions_A": [[-1.59, 4.78, 6.88], [-3.18, 3.18, 6.85], [-3.18, 3.18, 9.05], [-1.59, 4.78, 9.04], [-1.59, 4.78, 11.27], [-3.18, 3.18, 11.27], [-3.18, 3.18, 13.52], [-1.59, 4.78, 13.52], [-1.59, 4.78, 15.77], [-3.18, 3.18, 15.77], [-3.18, 3.18, 18.03], [-1.59, 4.78, 18.03], [-1.59, 4.78, 20.28], [-3.18, 3.18, 20.28], [-3.18, 3.18, 22.5], [-1.59, 4.77, 22.54], [-1.6, 4.77, 24.74], [-3.18, 3.18, 24.83], [-3.18, 3.18, 27.02], [-1.54, 4.75, 27.12], [-1.59, 7.96, 6.88], [-3.18, 6.37, 6.85], [-3.18, 6.37, 9.05], [-1.59, 7.96, 9.04], [-1.59, 7.96, 11.27], [-3.18, 6.37, 11.27], [-3.18, 6.37, 13.52], [-1.59, 7.96, 13.52], [-1.59, 7.96, 15.77], [-3.18, 6.37, 15.77], [-3.18, 6.37, 18.03], [-1.59, 7.96, 18.03], [-1.59, 7.96, 20.28], [-3.18, 6.37, 20.28], [-3.18, 6.37, 22.5], [-1.59, 7.97, 22.54], [-1.59, 7.97, 24.74], [-3.17, 6.36, 24.78], [-3.19, 6.39, 26.91], [-1.64, 7.99, 27.12], [-4.78, 4.78, 6.88], [-3.18, 9.55, 6.85], [-6.37, 3.18, 9.05], [-4.78, 4.78, 9.04], [-4.78, 4.78, 11.27], [0.0, 0.0, 11.27], [-6.37, 3.18, 13.52], [-4.78, 4.78, 13.52], [-4.78, 4.78, 15.77], [-6.37, 3.18, 15.77], [-6.37, 3.18, 18.03], [-4.78, 4.78, 18.03], [-4.78, 4.78, 20.28], [-6.37, 3.18, 20.28], [0.0, 0.0, 22.5], [-4.77, 4.78, 22.54], [-4.77, 4.77, 24.74], [-6.36, 3.2, 24.78], [3.16, 6.37, 26.91], [-4.75, 4.82, 27.12], [1.59, 4.78, 6.88], [0.0, 3.18, 6.85], [0.0, 3.18, 9.05], [1.59, 4.78, 9.04], [1.59, 4.78, 11.27], [0.0, 3.18, 11.27], [0.0, 3.18, 13.52], [1.59, 4.78, 13.52], [1.59, 4.78, 15.77], [0.0, 3.18, 15.77], [0.0, 3.18, 18.03], [1.59, 4.78, 18.03], [1.59, 4.78, 20.28], [0.0, 3.18, 20.28], [-0.0, 3.18, 22.5], [1.59, 4.78, 22.53], [1.59, 4.78, 24.72], [-0.01, 3.17, 24.78], [0.02, 3.19, 26.91], [1.59, 4.78, 26.96], [-1.59, 1.59, 6.88], [0.0, 6.37, 6.85], [0.0, 6.37, 9.05], [-1.59, 1.59, 9.04], [-1.59, 1.59, 11.27], [0.0, 6.37, 11.27], [0.0, 6.37, 13.52], [-1.59, 1.59, 13.52], [-1.59, 1.59, 15.77], [0.0, 6.37, 15.77], [0.0, 6.37, 18.03], [-1.59, 1.59, 18.03], [-1.59, 1.59, 20.28], [0.0, 6.37, 20.28], [-0.0, 6.37, 22.5], [-1.6, 1.59, 22.54], [-1.6, 1.6, 24.74], [-0.02, 6.37, 24.78], [0.0, 6.34, 26.91], [-1.62, 1.55, 27.12], [0.77, 7.17, 39.35], [-0.02, 1.59, 37.05], [0.78, 7.16, 34.71], [0.0, 1.59, 32.3], [-1.73, 1.12, 29.61], [-0.82, 3.98, 39.35], [1.58, 4.78, 37.05], [-0.81, 3.98, 34.71], [1.57, 4.78, 32.27], [-1.1, 4.63, 29.61], [-2.41, 8.76, 39.35], [-3.2, 3.19, 37.05], [-2.4, 8.75, 34.71], [-3.18, 3.17, 32.26], [-2.09, 8.1, 29.61], [-4.0, 5.57, 39.35], [-1.61, 6.37, 37.05], [-3.99, 5.57, 34.71], [-1.6, 6.37, 32.3], [-4.62, 5.26, 29.62]], "largest_force_eV_per_A": 0.06}, "notes_on_the_results": {"warnings": ["The Fermi level has reached r²SCAN's own conduction band, whose carriers hold it back, so the barriers are less sure. The edges are read just behind the relaxed atoms.", "A negative barrier's size isn't reliable, since the edges were corrected after the charge had settled, and the k-mesh misses the band's extremum. It means that there is little or no barrier, and that the other is about the gap."]}, "run_times": ["structure search with the learned potential PET-MAD and D3 (120 atoms): 119 s on 16 vCPUs (AMD EPYC).", "r²SCAN+rVV10 potentials and edges of a bulk crystal in our DFT code (2 atoms): 3 s on 16 vCPUs (AMD EPYC).", "HSE06 band edges of a bulk crystal in our DFT code (2 atoms): 4 s on 16 vCPUs (AMD EPYC).", "r²SCAN+rVV10 relaxation of a slab in our DFT code (120 atoms): 1,214 s on 16 vCPUs (AMD EPYC).", "r²SCAN+rVV10 single point of a slab in our DFT code (120 atoms): 216 s on 60 vCPUs (AMD EPYC).", "r²SCAN+rVV10 relaxation of a slab in our DFT code (100 atoms): 84 s on 16 vCPUs (AMD EPYC).", "r²SCAN+rVV10 single point of a slab in our DFT code (100 atoms): 238 s on 16 vCPUs (AMD EPYC).", "r²SCAN+rVV10 relaxation of a slab in our DFT code (20 atoms): 133 s on 16 vCPUs (AMD EPYC).", "r²SCAN+rVV10 single point of a slab in our DFT code (20 atoms): 58 s on 16 vCPUs (AMD EPYC)."]}